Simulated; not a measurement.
{"series": "Adsorption of O on monoclinic HfO₂(-111), beyond DFT", "what_changes": "how the surface is ended", "about": "These values are gathered from the members' own records, and the series may have further members that aren't given here. A pair of members is compared in the methods that have both. The methods disagree on it if two put it in opposite orders, each by more than any stated margin, and it's otherwise too close to tell if one is within that margin. Signs are counted likewise. A percentage is null where the mean size is within the margin. Agreement between methods doesn't show that they're right.", "quantities": [{"quantity": "adsorption energy, in eV", "methods_and_checks": ["Plane-wave PAW DFT, with one adsorbate in a periodic slab's cell. A learned potential proposed the poses, r²SCAN+rVV10 relaxed the best, and the other functionals took its lowest structure, which they relaxed again on metals and left as it was elsewhere, so another form may be lower in them. Each value is for the lowest structure found in which the adsorbate stays whole, counted from the clean slab and the free adsorbate, and is negative for binding. A member that reacted in every start, or in effect in its lowest structure, is missing. Reactions weren't searched for and no barrier was calculated, so a member with no remark on a lower product may be only metastable too. Members can also differ in their cell, as each one's coverage shows, and unlike surfaces in their slab's thickness and in how fully they're ended. The methods beyond DFT are single points on r²SCAN+rVV10's structures. The RPA takes the whole slab and PBEsol's orbitals, and rSE adds renormalised single excitations. A CCSD(T)-corrected value is RPA+rSE's on the slab, or failing that r²SCAN+rVV10's, plus CCSD(T)'s difference from it on a capped cluster."], "members": [{"member": "bare monoclinic HfO₂(-111)", "note": "0.8 per nm²; O bonded to the surface's Hf at 2.18 Å; in r²SCAN+rVV10 its class is unchecked against measurements; in RPA+rSE its class is unchecked against measurements", "RPA+rSE": -2.6, "RPA": -2.31, "r²SCAN+rVV10": -2.71, "rev-vdW-DF2": -2.94, "RPBE-D3": -2.47, "HSE06-D3": -2.49, "ωB97M-V": -2.55}, {"member": "fluorinated monoclinic HfO₂(-111), with 18.3 F per nm²", "note": "0.8 per nm²; O bonded to the surface's Hf at 2.23 Å, with 2 Hf–O and 2 Hf–F bonds of the slab opened, reaching below the outermost atoms; counted from a metastable form of the clean slab; in r²SCAN+rVV10 its class is unchecked against measurements; in RPA+rSE its class is unchecked against measurements", "RPA+rSE": -1.61, "RPA": -1.3, "r²SCAN+rVV10": -1.65, "rev-vdW-DF2": -2.04, "RPBE-D3": -1.68, "HSE06-D3": -1.39, "ωB97M-V": -1.55}, {"member": "hydroxylated monoclinic HfO₂(-111), with 2.3 terminal OH and 2.3 bridging OH per nm²", "note": "0.8 per nm²; O bonded to the surface's Hf at 2.12 Å; in r²SCAN+rVV10 its class is unchecked against measurements; in RPA+rSE its class is unchecked against measurements", "RPA+rSE": -2.46, "RPA": -2.17, "r²SCAN+rVV10": -2.61, "rev-vdW-DF2": -2.84, "RPBE-D3": -2.34, "HSE06-D3": -2.37, "ωB97M-V": -2.41}], "agreement": {"margin": 0.05, "all methods": {"on_each_member's_sign": {"agree": 3, "disagree": 0}, "on_each_pair's_order": {"agree": 3, "disagree": 0}}, "RPA against RPA+rSE": {"on_each_member's_sign": {"agree": 3, "disagree": 0}, "on_each_pair's_order": {"agree": 3, "disagree": 0}, "mean_difference": 0.297, "mean_absolute_difference_as_percent_of_the_mean_size": 13.3, "mean_absolute_difference_in_changes_between_members_as_percent_of_their_mean_size": 2.0}, "r²SCAN+rVV10 against RPA+rSE": {"on_each_member's_sign": {"agree": 3, "disagree": 0}, "on_each_pair's_order": {"agree": 3, "disagree": 0}, "mean_difference": -0.1, "mean_absolute_difference_as_percent_of_the_mean_size": 4.5, "mean_absolute_difference_in_changes_between_members_as_percent_of_their_mean_size": 11.1}, "rev-vdW-DF2 against RPA+rSE": {"on_each_member's_sign": {"agree": 3, "disagree": 0}, "on_each_pair's_order": {"agree": 3, "disagree": 0}, "mean_difference": -0.383, "mean_absolute_difference_as_percent_of_the_mean_size": 17.2, "mean_absolute_difference_in_changes_between_members_as_percent_of_their_mean_size": 9.1}, "RPBE-D3 against RPA+rSE": {"on_each_member's_sign": {"agree": 3, "disagree": 0}, "on_each_pair's_order": {"agree": 3, "disagree": 0}, "mean_difference": 0.06, "mean_absolute_difference_as_percent_of_the_mean_size": 4.8, "mean_absolute_difference_in_changes_between_members_as_percent_of_their_mean_size": 20.2}, "HSE06-D3 against RPA+rSE": {"on_each_member's_sign": {"agree": 3, "disagree": 0}, "on_each_pair's_order": {"agree": 3, "disagree": 0}, "mean_difference": 0.14, "mean_absolute_difference_as_percent_of_the_mean_size": 6.3, "mean_absolute_difference_in_changes_between_members_as_percent_of_their_mean_size": 13.1}, "ωB97M-V against RPA+rSE": {"on_each_member's_sign": {"agree": 3, "disagree": 0}, "on_each_pair's_order": {"agree": 3, "disagree": 0}, "mean_difference": 0.0533, "mean_absolute_difference_as_percent_of_the_mean_size": 2.4, "mean_absolute_difference_in_changes_between_members_as_percent_of_their_mean_size": 1.0}}}]}